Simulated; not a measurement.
{"material": "Pa-3 PtP₂(100) on C2/m Al₂O₃(100)", "family": "junctions of semiconductors and insulators", "design": {"substrate": "Al2O3 C2/m", "film": "PtP2", "fit": 1}, "method": "One abrupt interface between two stoichiometric slabs in vacuum, at 0 K, with the film strained to the substrate. Indices are on the axes of each space group's standard setting. Each crystal was relaxed beforehand in r²SCAN+rVV10 in VASP. The learned potential PET-MAD ranked its faces and endings, and with D3 chose the arrangement, and but for magnetic metals and some other magnets set the film's thinning and inner displacements and each slab's far face, which DFT holds as they are. r²SCAN+rVV10 in our DFT code (PAW, 480 eV, dipole correction) relaxed up to 6 Å on each side of the interface, and the same atoms of each slab alone, for up to three pairs of endings. The values are those of the pair with the highest work of separation less the cost of its two cuts, which is the potential's less what the bare slabs gain in DFT. Band edges are those of the unstrained bulk crystals in HSE06, plus any spin–orbit shift from r²SCAN in VASP, lined up by the atoms' potentials in each slab's middle, and followed to the interface along any field there.", "check_against_measurements": {"summary": "The valence offsets were compared with published measurements on 103 pairs, whatever face was measured, and the conduction offsets on 40, many of them derived from measured gaps. They were 0.91 and 0.93 eV off (root mean square). Half of the valence offsets were within 0.38 eV, but 19 missed by over 1 eV, and the worst by 3.9 eV. Sorted afterwards, those with a face that is said to be made neutral by a partly filled plane, or with a warning of a field, did no better than predicting no change, and those with a gap of over 6 eV were about 1.2 eV off. The work and the dipole are unchecked. About a fifth of the library was added after this comparison: most of its magnets, ordered alloys and semimetals, every crystal of over 24 atoms, and those with Pr, Nd or a noble gas.", "properties": {"valence offset": {"bar": "missed, with a mean error in a change of 0.92 eV, against a bar of 0.35 and 1.76 for predicting no change", "least_change_taken_as_resolved": "0.95 eV"}, "conduction offset": {"bar": "missed, with a mean error in a change of 0.70 eV, against a bar of 0.35 and 1.42 for predicting no change", "least_change_taken_as_resolved": "0.95 eV"}}}, "known_limit": "Our DFT code often warns that a k-mesh, which is shifted off Γ, lacks the crystal's symmetry. For 107 bulk crystals with that warning, the HSE06 gaps were within 0.1 eV of VASP's. Its effect on the slabs is untested.", "warnings": ["Nothing tests how far the two crystals would react in time, or whether this interface could be grown. Other faces, endings or oxygen contents can give very different values."], "caution": "Some of these results are doubtful; see the notes after them.", "substrate": {"formula": "Al2O3", "space_group": "C2/m", "lattice_lengths_A": [11.754, 2.903, 5.61], "face": "(100)", "cells_in_the_ending": 1, "outer_planes_before_relaxing": "AlO₂, Al at 0.9 Å, O₂ at 2.0 Å", "on_the_relaxed_bare_face": "each element's outermost atom lies at a depth of 0.0 Å for O and 0.3 Å for Al", "hse06_gap_eV": 6.64, "r2scan_rvv10_gap_without_spin_orbit_coupling_eV": 5.57, "spin_orbit_coupling_included": false, "bare_ionisation_energy_eV": 7.94, "bare_electron_affinity_eV": 1.3}, "film": {"formula": "PtP2", "space_group": "Pa-3", "lattice_lengths_A": [5.713, 5.713, 5.713], "face": "(100)", "cells_in_the_ending": 1, "outer_planes_before_relaxing": "P₂, Pt₂ at 0.6 Å, P₂ at 1.3 Å, P₂ at 2.9 Å", "on_the_relaxed_bare_face": "each element's outermost atom lies at a depth of 0.0 Å for P and 0.7 Å for Pt", "note": "The lattice lengths are the unstrained crystal's, and the bare levels the strained film's.", "hse06_gap_eV": 1.76, "r2scan_rvv10_gap_without_spin_orbit_coupling_eV": 1.41, "spin_orbit_coupling_included": true, "bare_ionisation_energy_eV": 6.13, "bare_electron_affinity_eV": 4.37}, "fit": "1 cell of PtP₂(100) on 2 of Al₂O₃(100), with [001] along [001], in 32.6 Å² and 128 atoms; the film is strained by +1.6% and −1.8% in the plane and +0.2% along its normal", "values": {"valence_offset_eV": 1.5, "conduction_offset_eV": -3.38, "work_of_separation_J_per_m2": 0.44, "shortest_distance_across_A": 2.76, "interface_dipole_eV": -0.31, "alignment": "straddling (type I), with the lower conduction edge in PtP₂ and the higher valence edge in PtP₂"}, "standard_errors": {}, "definitions": {"valence_offset_eV": "The film's valence edge less the substrate's.", "conduction_offset_eV": "The film's conduction edge less the substrate's.", "work_of_separation_J_per_m2": "The energy to part the interface into two relaxed slabs, with the film still strained.", "shortest_distance_across_A": "The shortest distance between an atom of the substrate and one of the film.", "interface_dipole_eV": "How far joining raises the film's levels against the substrate's, from where a common vacuum level puts them."}, "search": ["the learned potential PET-MAD, with D3's dispersion, relaxed 32 placings, and has a work of separation of 0.50 J/m² for this one", "Al₂O₃ ends, before relaxing and in one cell of its face, in AlO₂, Al at 0.9 Å, O₂ at 2.0 Å", "PtP₂ ends, before relaxing and in one cell of its face, in P₂, Pt₂ at 0.6 Å, P₂ at 1.3 Å, P₂ at 2.9 Å"], "other_endings": [], "bonding": "shortest distance across 2.76 Å (P–Al, the film's atom first); contacts within 1.17 times their covalent radii and 0.7 Å of both atoms' shortest: none", "structure": {"cell_A": [[0.0, 5.61, 0.0], [-5.806, 0.0, 0.0], [0.0, 0.0, 60.48]], "symbols": "O O Al Al O O Al Al O O O O Al Al O O Al Al O O O O Al Al O O Al Al O O O O Al Al O O Al Al O O O O Al Al O O Al Al O O O O Al Al O O Al Al O O O O Al Al O O Al Al O O O O Al Al O O Al Al O O P P Pt Pt P P P P Pt Pt P P P P Pt Pt P P P P Pt Pt P P P P Pt Pt P P P P Pt Pt P P P P Pt Pt P P P P Pt Pt P P", "substrate_atoms": 80, "positions_from_the_learned_potential_A": [[-1.45, 1.14, 7.87], [-1.45, 4.31, 7.9], [-2.9, 5.53, 8.13], [-1.45, 2.72, 8.71], [-2.9, 2.7, 9.72], [-2.9, 5.56, 9.95], [-1.45, 5.52, 10.92], [-2.9, 2.8, 11.61], [-1.45, 3.97, 11.7], [-1.45, 1.45, 11.8], [-2.9, 2.64, 13.55], [-0.0, 0.11, 13.68], [-1.45, 1.28, 13.72], [-2.9, 4.16, 14.49], [-1.45, 4.11, 15.47], [-1.45, 1.41, 15.58], [-2.9, 1.36, 16.56], [-1.45, 4.23, 17.33], [-2.9, 5.41, 17.37], [-0.0, 2.88, 17.5], [-1.45, 4.06, 19.25], [-1.45, 1.53, 19.38], [-2.9, 2.71, 19.42], [-1.45, 5.59, 20.19], [-2.9, 5.54, 21.17], [-2.9, 2.83, 21.28], [-1.45, 2.78, 22.26], [-2.9, 0.05, 23.03], [-1.45, 1.23, 23.07], [-1.45, 4.31, 23.2], [-2.91, 5.49, 24.95], [-5.8, 2.97, 25.06], [-1.45, 4.14, 25.14], [-2.91, 1.42, 25.85], [-1.45, 1.38, 26.8], [-1.46, 4.24, 27.0], [-0.01, 4.21, 28.01], [-1.45, 1.41, 28.61], [-0.03, 2.64, 28.83], [-0.02, 0.18, 28.84], [-4.35, 1.14, 7.87], [-4.35, 4.31, 7.9], [-5.81, 5.53, 8.13], [-4.35, 2.72, 8.71], [-5.81, 2.7, 9.72], [-5.8, 5.56, 9.95], [-4.35, 5.52, 10.92], [-5.8, 2.8, 11.61], [-4.35, 3.97, 11.7], [-4.35, 1.45, 11.8], [-5.81, 2.64, 13.55], [-2.9, 0.11, 13.68], [-4.35, 1.28, 13.72], [0.0, 4.16, 14.49], [-4.35, 4.11, 15.47], [-4.35, 1.41, 15.58], [0.0, 1.36, 16.56], [-4.35, 4.23, 17.33], [0.0, 5.41, 17.37], [-2.9, 2.88, 17.5], [-4.35, 4.06, 19.25], [-4.35, 1.53, 19.38], [0.0, 2.71, 19.42], [-4.35, 5.59, 20.19], [0.0, 5.54, 21.17], [0.0, 2.83, 21.28], [-4.35, 2.78, 22.26], [0.0, 0.05, 23.03], [-4.35, 1.23, 23.07], [-4.35, 4.31, 23.2], [-5.8, 5.49, 24.95], [-2.91, 2.97, 25.05], [-4.35, 4.14, 25.14], [-5.79, 1.41, 25.86], [-4.35, 1.38, 26.86], [-4.35, 4.23, 27.02], [-2.9, 4.22, 28.02], [-4.35, 1.4, 28.73], [-2.88, 2.65, 28.86], [-2.88, 0.17, 28.89], [-3.1, 4.37, 52.6], [-1.63, 1.56, 52.61], [-0.96, 3.68, 51.92], [-3.77, 0.87, 51.92], [-4.47, 3.08, 51.49], [-0.26, 0.28, 51.49], [-3.16, 0.25, 49.77], [-1.57, 3.06, 49.78], [-0.91, 0.87, 49.16], [-3.82, 3.67, 49.16], [-4.47, 1.48, 48.55], [-0.26, 4.29, 48.55], [-3.17, 4.28, 46.95], [-1.56, 1.48, 46.95], [-0.91, 3.68, 46.32], [-3.82, 0.87, 46.32], [-4.46, 3.07, 45.69], [-0.27, 0.26, 45.69], [-3.17, 0.27, 44.09], [-1.56, 3.07, 44.09], [-0.91, 0.87, 43.46], [-3.81, 3.68, 43.46], [-4.46, 1.48, 42.83], [-0.27, 4.28, 42.83], [-3.17, 4.28, 41.23], [-1.56, 1.48, 41.23], [-0.91, 3.68, 40.6], [-3.82, 0.87, 40.6], [-4.46, 3.07, 39.96], [-0.27, 0.26, 39.97], [-3.17, 0.27, 38.36], [-1.56, 3.07, 38.37], [-0.91, 0.87, 37.74], [-3.81, 3.68, 37.74], [-4.46, 1.48, 37.1], [-0.27, 4.28, 37.1], [-3.16, 4.29, 35.5], [-1.57, 1.48, 35.51], [-0.92, 3.67, 34.89], [-3.81, 0.87, 34.88], [-4.47, 3.06, 34.28], [-0.25, 0.25, 34.28], [-3.16, 0.29, 32.58], [-1.58, 3.07, 32.57], [-0.87, 0.87, 32.16], [-3.86, 3.68, 32.15], [-4.52, 1.55, 31.42], [-0.19, 4.37, 31.52]], "relaxed_positions_A": [[-1.45, 1.14, 7.87], [-1.45, 4.31, 7.9], [-2.9, 5.53, 8.13], [-1.45, 2.72, 8.71], [-2.9, 2.7, 9.72], [-2.9, 5.56, 9.95], [-1.45, 5.52, 10.92], [-2.9, 2.8, 11.61], [-1.45, 3.97, 11.7], [-1.45, 1.45, 11.8], [-2.9, 2.64, 13.55], [0.0, 0.11, 13.68], [-1.45, 1.28, 13.72], [-2.9, 4.16, 14.49], [-1.45, 4.11, 15.47], [-1.45, 1.41, 15.58], [-2.9, 1.36, 16.56], [-1.45, 4.23, 17.33], [-2.9, 5.41, 17.37], [0.0, 2.88, 17.5], [-1.45, 4.06, 19.25], [-1.45, 1.53, 19.38], [-2.9, 2.71, 19.42], [-1.45, 5.59, 20.19], [-2.9, 5.54, 21.17], [-2.9, 2.83, 21.28], [-1.45, 2.78, 22.26], [-2.9, 0.05, 23.03], [-1.45, 1.23, 23.07], [-1.45, 4.31, 23.2], [-2.91, 5.49, 24.96], [-5.8, 2.98, 25.08], [-1.45, 4.14, 25.14], [-2.92, 1.42, 25.85], [-1.46, 1.4, 26.8], [-1.46, 4.26, 27.01], [-0.01, 4.24, 28.01], [-1.46, 1.43, 28.61], [-0.03, 2.67, 28.84], [-0.02, 0.21, 28.83], [-4.35, 1.14, 7.87], [-4.35, 4.31, 7.9], [-5.81, 5.53, 8.13], [-4.35, 2.72, 8.71], [-5.81, 2.7, 9.72], [-5.8, 5.56, 9.95], [-4.35, 5.52, 10.92], [-5.8, 2.8, 11.61], [-4.35, 3.97, 11.7], [-4.35, 1.45, 11.8], [-5.81, 2.64, 13.55], [-2.9, 0.11, 13.68], [-4.35, 1.28, 13.72], [0.0, 4.16, 14.49], [-4.35, 4.11, 15.47], [-4.35, 1.41, 15.58], [0.0, 1.36, 16.56], [-4.35, 4.23, 17.33], [0.0, 5.41, 17.37], [-2.9, 2.88, 17.5], [-4.35, 4.06, 19.25], [-4.35, 1.53, 19.38], [0.0, 2.71, 19.42], [-4.35, 5.59, 20.19], [0.0, 5.54, 21.17], [0.0, 2.83, 21.28], [-4.35, 2.78, 22.26], [0.0, 0.05, 23.03], [-4.35, 1.23, 23.07], [-4.35, 4.31, 23.2], [-5.8, 5.49, 24.96], [-2.91, 2.98, 25.06], [-4.35, 4.15, 25.14], [-5.79, 1.42, 25.87], [-4.35, 1.4, 26.86], [-4.35, 4.25, 27.03], [-2.9, 4.24, 28.03], [-4.36, 1.43, 28.72], [-2.88, 2.67, 28.87], [-2.89, 0.2, 28.9], [-3.09, 4.24, 52.66], [-1.62, 1.43, 52.66], [-0.95, 3.55, 51.98], [-3.75, 0.74, 51.97], [-4.46, 2.95, 51.55], [-0.25, 0.15, 51.55], [-3.15, 0.12, 49.83], [-1.56, 2.93, 49.83], [-0.9, 0.74, 49.21], [-3.81, 3.54, 49.21], [-4.46, 1.35, 48.6], [-0.25, 4.16, 48.61], [-3.16, 4.15, 47.0], [-1.55, 1.35, 47.0], [-0.9, 3.55, 46.37], [-3.8, 0.74, 46.37], [-4.45, 2.94, 45.74], [-0.26, 0.14, 45.74], [-3.16, 0.14, 44.14], [-1.55, 2.94, 44.14], [-0.9, 0.74, 43.51], [-3.8, 3.55, 43.51], [-4.45, 1.35, 42.88], [-0.26, 4.15, 42.88], [-3.16, 4.15, 41.28], [-1.55, 1.35, 41.28], [-0.9, 3.55, 40.65], [-3.8, 0.74, 40.65], [-4.45, 2.94, 40.02], [-0.26, 0.14, 40.02], [-3.16, 0.14, 38.42], [-1.55, 2.94, 38.42], [-0.9, 0.74, 37.79], [-3.8, 3.55, 37.79], [-4.45, 1.35, 37.16], [-0.26, 4.15, 37.16], [-3.14, 4.17, 35.55], [-1.55, 1.36, 35.55], [-0.91, 3.56, 34.93], [-3.79, 0.76, 34.92], [-4.44, 2.94, 34.31], [-0.24, 0.13, 34.31], [-3.16, 0.23, 32.64], [-1.54, 3.03, 32.63], [-0.86, 0.82, 32.21], [-3.84, 3.62, 32.21], [-4.5, 1.51, 31.47], [-0.18, 4.34, 31.54]], "largest_force_eV_per_A": 0.057}, "notes_on_the_results": {"warnings": ["Alone, the slab of PtP₂ has states deep in its gap, as a face that isn't fully reconstructed does. Its bare levels, the dipole and the work may therefore be far from a real surface's, and so may the line-up where the crystals hardly bond."]}, "run_times": ["structure search with the learned potential PET-MAD and D3 (128 atoms): 274 s on 16 vCPUs (AMD EPYC).", "r²SCAN+rVV10 potentials and edges of a bulk crystal in our DFT code, 2 runs (10 to 12 atoms): 4 to 5 s each on 16 vCPUs (AMD EPYC, Intel Xeon).", "HSE06 band edges of a bulk crystal in our DFT code, 2 runs (10 to 12 atoms): 7 to 27 s each on 16 vCPUs (AMD EPYC, Intel Xeon).", "r²SCAN+rVV10 relaxation of a slab in our DFT code, 3 runs (48 to 128 atoms): 67 to 395 s each on 16 vCPUs (AMD EPYC, Intel Xeon).", "r²SCAN+rVV10 single point of a slab in our DFT code, 3 runs (48 to 128 atoms): 39 to 151 s each on 16 vCPUs (AMD EPYC, Intel Xeon)."]}